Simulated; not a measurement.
{"formula": "Cs2KThAt6", "space_group": "P4/mmm", "property": "Bader charges", "method": {"name": "r²SCAN+rVV10, with Bader's analysis of the density", "program": "our DFT code", "known_error": "In our tests on over 100 crystals, our DFT code's and VASP's mean charges of an element differed by 0.01 e in the median, and by about 0.3 e at most, in perchlorates, where our DFT code's match a calculation with all the electrons."}, "notes": ["Sites are numbered by element in the order of the structure's list, and are given only where an element's atoms differ by 0.05 e or more.", "A Bader charge is not an oxidation state: in a salt it's usually smaller, and in an alloy it also counts how the atoms share the space.", "Our own script averages the atoms' charges, and gives any maximum of the density on a bond between two like atoms of a non-metal or metalloid to those atoms.", "Electrons between the atoms, as in an electride, count as an atom's unless the density has a maximum there.", "The values leave out spin–orbit coupling.", "The remaining notes are on the crystal's structure and ground state.", "Nearly all the compounds of At from which the hull is built are copies of like elements' compounds, so a missing competing phase is likelier than usual.", "Spin–orbit coupling, left out unless a result names it, is strong in At. In our r²SCAN tests it raised four astatides' formation energies by 0.2 eV per At atom, lowered KAtF₄'s by as much, and narrowed the astatides' gaps by up to 0.9 eV.", "r²SCAN+rVV10 can give a metal moments that are too large, or that the real one lacks, and can choose the wrong order."], "caution": "The crystal's structure or ground state is in some doubt; see the notes after the results.", "values": {"mean_charges_e": {"Cs": 0.87, "K": 0.77, "Th": 1.79, "At": -0.72}, "charges_of_unlike_sites_e": {"Th1": 1.84, "Th2": 1.73}, "mean_basin_volumes_Å3": {"Cs": 49.9, "K": 20.1, "Th": 26.9, "At": 65.1}}, "structure": {"cell": {"a": 9.21, "c": 13.007}, "sites": [["Cs", "4i", 0, 0.5, 0.2321], ["K", "1a", 0, 0, 0], ["K", "1d", 0.5, 0.5, 0.5], ["Th", "1b", 0, 0, 0.5], ["Th", "1c", 0.5, 0.5, 0], ["At", "2g", 0, 0, 0.2556], ["At", "2h", 0.5, 0.5, 0.2437], ["At", "4j", 0.2549, 0.2549, 0], ["At", "4k", 0.2435, 0.2435, 0.5]], "relaxed_in": "r²SCAN+rVV10", "starting_structure": "a guess, made by putting other elements into another crystal's structure, with its cell estimated from like compounds, by learned potentials and a fit to DFT's volumes"}, "ground_state": {"method": "r²SCAN+rVV10", "program": "our DFT code", "energy_above_hull_meV_per_atom": 170, "magnetic_order": "ferromagnetic", "kind_of_order_is_decided_in_this_method": false}, "notes_on_the_results": {"notes": ["The basins leave out 3% of the cell, where the density is under 0.001 electrons per bohr³.", "The remaining notes are on the crystal's structure and ground state.", "The crystal's relaxation began in space group Fm-3m with 10 atoms in the primitive cell, and didn't keep that symmetry.", "The magnetic order is undecided, since no other order was obtained on this structure.", "Spin–orbit coupling takes the ground state's density of states at the Fermi level from 0.55 to 0.42 per eV per atom."]}, "run_times": {"this_property": ["Our DFT code, r²SCAN+rVV10 single point with Bader charges (20 atoms, 108 k-points, spin-polarised): 7.9 min on 16 vCPUs (Intel Xeon)."]}}